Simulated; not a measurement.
{"material": "I4/mmm VNi₃(101) on P2₁/c Sr₂B₂O₅(001)", "family": "metals on semiconductors and insulators", "design": {"substrate": "Sr2B2O5", "film": "VNi3", "fit": 1}, "method": "One abrupt interface between two stoichiometric slabs in vacuum, at 0 K, with the film strained to the substrate. Indices are on the axes of each space group's standard setting. Each crystal was relaxed beforehand in r²SCAN+rVV10 in VASP. The learned potential PET-MAD ranked its faces and endings, and with D3 chose the arrangement, and but for magnetic metals and some other magnets set the film's thinning and inner displacements and each slab's far face, which DFT holds as they are. r²SCAN+rVV10 in our DFT code (PAW, 480 eV, dipole correction) relaxed up to 6 Å on each side of the interface, and the same atoms of each slab alone, for up to three pairs of endings. The values are those of the pair with the highest work of separation less the cost of its two cuts, which is the potential's less what the bare slabs gain in DFT. Band edges are those of the unstrained bulk crystals in HSE06, plus any spin–orbit shift from r²SCAN in VASP, lined up by the atoms' potentials in each slab's middle, and followed to the interface along any field there.", "check_against_measurements": {"summary": "The barriers were compared with published measurements on 249 pairs, whatever face was measured and with a pair's two barriers related by its measured gap, and were 0.45 eV off for electrons and 0.53 for holes (root mean square), with the largest misses on wide gaps. Their differences between two substrates under one metal beat predicting none, though for electrons only narrowly without the gaps of over 5 eV, but those between two metals on one substrate didn't: they were 0.44 eV off against 0.38, though 70% of those measured at 0.2 eV or more had the right sign. The works were compared with those of 62 pairs, mostly from liquid drops on ceramics or glass and then raised by 28% (the median by which the solid metals' calculated surface energies exceed their liquids' measured surface tensions), and were 0.76 J/m² too high on average, most of all on nitrides, SiC and diamond, and their differences were worse than predicting none (1.04 against 0.54 J/m²). The dipole is unchecked. Where two metals' barriers were calculated to differ by 0.65 eV or more, the measured difference was typically a third of that, so a ranking of metals is the calculation's, and may not hold in real contacts. The 25 electron barriers that were calculated at 0.6 eV or less, with 1.5 eV or more for holes, were 0.5 eV too low on average. About a fifth of the library was added after this comparison: most of its magnets, ordered alloys and semimetals, every crystal of over 24 atoms, and those with Pr, Nd or a noble gas. Eleven electron barriers with those metals, seven of them Cr's, were then 0.77 eV off, or 0.43 without Cr on BN, which was 2.2 eV too low. Three more were stopped unfinished.", "properties": {"electron barrier": {"bar": "missed, with an error in a change of substrate of 0.63 eV, against a bar of 0.40 and 1.31 for predicting no change", "least_change_taken_as_resolved": "0.65 eV"}, "hole barrier": {"bar": "missed, with an error in a change of substrate of 0.80 eV, against a bar of 0.40 and 1.71 for predicting no change", "least_change_taken_as_resolved": "0.8 eV"}}, "failed": {"a barrier's change between two metals on one substrate": "an error of 0.44 eV, against a bar of 0.40 and 0.38 for predicting no change", "work of separation": "an error in a change of 1.04 J/m², against a bar of 0.45 and 0.54 for predicting no change"}}, "known_limit": "Against measurements of liquid metals on crystals with a gap, this method's works of separation did worse than predicting no change. They are those of ideal, clean faces, and can be many times the measured ones, above all on diamond, SiC and nitrides.", "warnings": ["Only those faces of Sr₂B₂O₅ that have small cells were tried, so it may have one of lower energy.", "Nothing tests how far the two crystals would react in time, or whether this interface could be grown. Other faces, endings or oxygen contents can give very different values."], "substrate": {"formula": "Sr2B2O5", "space_group": "P2_1/c", "lattice_lengths_A": [7.723, 5.335, 11.824], "face": "(001)", "cells_in_the_ending": 1, "outer_planes_before_relaxing": "SrO₂, SrO at 0.4 Å, B₂O at 1.0 Å, O₂ at 2.0 Å", "on_the_relaxed_bare_face": "each element's outermost atom lies at a depth of 0.0 Å for O, 0.3 Å for Sr and 0.9 Å for B", "hse06_gap_eV": 6.17, "r2scan_rvv10_gap_without_spin_orbit_coupling_eV": 4.93, "spin_orbit_coupling_included": true, "bare_ionisation_energy_eV": 6.19, "bare_electron_affinity_eV": 0.02}, "film": {"formula": "VNi3", "space_group": "I4/mmm", "lattice_lengths_A": [3.484, 3.484, 7.109], "face": "(101)", "cells_in_the_ending": 1, "outer_planes_before_relaxing": "V, Ni at 0.8 Å, Ni at 1.6 Å, Ni at 2.3 Å", "on_the_relaxed_bare_face": "each element's outermost atom lies at a depth of 0.0 Å for V and 0.6 Å for Ni", "note": "The lattice lengths are the unstrained crystal's, and the bare levels the strained film's.", "bare_work_function_eV": 3.6}, "fit": "6 cells of VNi₃(101) on 2 of Sr₂B₂O₅(001), with [10-1] along [100], in 82.4 Å² and 240 atoms; the film is strained by +2.1% and −2.5% in the plane and −0.1% along its normal", "values": {"electron_barrier_eV": 1.11, "hole_barrier_eV": 5.06, "work_of_separation_J_per_m2": 1.65, "shortest_distance_across_A": 1.97, "interface_dipole_eV": 2.47}, "standard_errors": {}, "definitions": {"electron_barrier_eV": "The substrate's conduction edge less the Fermi level.", "hole_barrier_eV": "The Fermi level less the substrate's valence edge.", "work_of_separation_J_per_m2": "The energy to part the interface into two relaxed slabs, with the film still strained.", "shortest_distance_across_A": "The shortest distance between an atom of the substrate and one of the film.", "interface_dipole_eV": "How far joining raises the film's levels against the substrate's, from where a common vacuum level puts them."}, "search": ["the learned potential PET-MAD, with D3's dispersion, relaxed 48 placings of 3 pairs of endings, and has a work of separation of 1.90 J/m² for this one", "Sr₂B₂O₅ ends, before relaxing and in one cell of its face, in SrO₂, SrO at 0.4 Å, B₂O at 1.0 Å, O₂ at 2.0 Å", "VNi₃ ends, before relaxing and in one cell of its face, in V, Ni at 0.8 Å, Ni at 1.6 Å, Ni at 2.3 Å"], "other_endings": ["in the same DFT with VNi₃ ending in Ni, Ni at 0.8 Å, V at 1.6 Å, Ni at 2.3 Å, which ranks 0.12 J/m² behind: electron barrier 2.26 eV, hole barrier 3.91 eV, dipole +2.40 eV and work of separation 1.46 J/m², with a bare work function of 4.68 eV for VNi₃ and Ni–O nearest across (its joined cell's furthest atom, of O, moved 0.77 Å)", "in the same DFT with VNi₃ ending in Ni, V at 0.8 Å, Ni at 1.6 Å, Ni at 2.3 Å, which ranks 0.27 J/m² behind: electron barrier 1.98 eV, hole barrier 4.18 eV, dipole +2.76 eV and work of separation 1.32 J/m², with a bare work function of 4.76 eV for VNi₃ and Ni–O nearest across (its joined cell's furthest atom, of O, moved 0.84 Å)"], "bonding": "shortest distance across 1.97 Å (V–O, the film's atom first); contacts within 1.17 times their covalent radii and 0.7 Å of both atoms' shortest: V–O 6.1 per nm² at 1.97–2.09 Å, Ni–Sr 7.3 per nm² at 3.02–3.63 Å, V–Sr 2.4 per nm² at 3.22–3.29 Å", "structure": {"cell_A": [[0.0, 7.723, 0.0], [-10.671, 0.0, 0.0], [0.0, 0.0, 50.4]], "symbols": "O Sr O O Sr B B O O O O B B Sr O O Sr O O Sr O O Sr B B O O O O B B Sr O O Sr O O Sr O O Sr B B O O O O B B Sr O O Sr O O Sr O O Sr B B O O O O B B Sr O O Sr O O Sr O O Sr B B O O O O B B Sr O O Sr O O Sr O O Sr B B O O O O B B Sr O O Sr O O Sr O O Sr B B O O O O B B Sr O O Sr O O Sr O O Sr B B O O O O B B Sr O O Sr O Ni Ni Ni V Ni Ni Ni V Ni Ni Ni V Ni Ni Ni V Ni Ni Ni V Ni Ni Ni V Ni Ni Ni V Ni Ni Ni V Ni Ni Ni V Ni Ni Ni V Ni Ni Ni V Ni Ni Ni V Ni Ni Ni V Ni Ni Ni V Ni Ni Ni V Ni Ni Ni V Ni Ni Ni V Ni Ni Ni V Ni Ni Ni V Ni Ni Ni V Ni Ni Ni V Ni Ni Ni V Ni Ni Ni V Ni Ni Ni V", "substrate_atoms": 144, "positions_from_the_learned_potential_A": [[-0.68, 6.99, 7.7], [-2.24, 1.36, 7.96], [-0.9, 3.32, 8.15], [-3.83, 3.15, 7.98], [-2.42, 5.23, 8.21], [-4.98, 3.57, 8.54], [-5.2, 7.44, 8.67], [-3.84, 7.33, 8.79], [-0.61, 0.46, 9.67], [-4.73, 4.43, 9.7], [-1.56, 5.24, 10.53], [-0.2, 5.14, 10.65], [-0.39, 1.27, 10.82], [-2.93, 7.31, 11.24], [-1.54, 1.73, 11.38], [-4.52, 1.46, 11.39], [-3.14, 3.53, 11.58], [-4.8, 5.65, 11.67], [-2.16, 7.28, 13.6], [-0.48, 1.72, 13.69], [-1.85, 3.8, 13.85], [-4.2, 3.5, 13.92], [-0.24, 5.65, 14.03], [-3.04, 3.96, 14.46], [-2.92, 0.1, 14.59], [-4.26, 0.01, 14.73], [-2.12, 0.87, 15.52], [-3.22, 4.72, 15.65], [-1.07, 5.58, 16.43], [-2.42, 5.49, 16.57], [-2.3, 1.63, 16.7], [-5.09, 7.67, 17.14], [-1.13, 2.08, 17.24], [-3.49, 1.79, 17.32], [-4.85, 3.87, 17.47], [-3.18, 6.03, 17.57], [-0.51, 7.64, 19.5], [-2.19, 2.08, 19.59], [-0.82, 4.15, 19.75], [-3.8, 3.86, 19.82], [-2.43, 6.0, 19.93], [-4.96, 4.31, 20.36], [-5.09, 0.46, 20.5], [-3.74, 0.37, 20.63], [-0.55, 1.22, 21.42], [-4.78, 5.08, 21.55], [-1.6, 5.93, 22.33], [-0.25, 5.84, 22.47], [-0.37, 1.99, 22.6], [-2.91, 0.3, 23.04], [-1.54, 2.44, 23.14], [-4.52, 2.15, 23.22], [-3.15, 4.23, 23.38], [-4.83, 6.38, 23.47], [-2.1, 0.22, 25.38], [-0.49, 2.37, 25.42], [-1.85, 4.42, 25.81], [-4.23, 4.26, 25.65], [-0.27, 6.33, 25.8], [-3.09, 4.67, 26.26], [-2.89, 0.72, 26.36], [-4.23, 0.6, 26.46], [-2.1, 1.44, 27.35], [-3.35, 5.49, 27.4], [-1.28, 6.33, 28.3], [-2.62, 6.17, 28.39], [-2.61, 2.26, 28.39], [-5.26, 0.61, 28.85], [-1.63, 2.64, 29.3], [-3.88, 2.6, 28.45], [-5.05, 4.55, 29.02], [-3.46, 6.62, 29.38], [-6.02, 6.99, 7.7], [-7.57, 1.36, 7.96], [-6.23, 3.32, 8.15], [-9.16, 3.15, 7.98], [-7.76, 5.23, 8.21], [-10.31, 3.57, 8.54], [-10.53, 7.44, 8.67], [-9.18, 7.33, 8.79], [-5.95, 0.46, 9.67], [-10.07, 4.43, 9.7], [-6.89, 5.24, 10.53], [-5.54, 5.14, 10.65], [-5.73, 1.27, 10.82], [-8.26, 7.31, 11.24], [-6.88, 1.73, 11.38], [-9.85, 1.46, 11.39], [-8.48, 3.53, 11.58], [-10.13, 5.65, 11.67], [-7.5, 7.28, 13.6], [-5.82, 1.72, 13.69], [-7.18, 3.8, 13.85], [-9.54, 3.5, 13.92], [-5.58, 5.65, 14.03], [-8.37, 3.96, 14.46], [-8.25, 0.1, 14.59], [-9.6, 0.01, 14.73], [-7.45, 0.87, 15.52], [-8.56, 4.72, 15.65], [-6.41, 5.58, 16.43], [-7.76, 5.49, 16.57], [-7.63, 1.63, 16.7], [-10.43, 7.67, 17.14], [-6.47, 2.08, 17.24], [-8.82, 1.79, 17.32], [-10.19, 3.87, 17.47], [-8.51, 6.03, 17.57], [-5.84, 7.64, 19.5], [-7.52, 2.08, 19.59], [-6.15, 4.15, 19.75], [-9.13, 3.86, 19.82], [-7.76, 6.0, 19.93], [-10.3, 4.31, 20.36], [-10.42, 0.46, 20.5], [-9.08, 0.37, 20.63], [-5.89, 1.22, 21.42], [-10.12, 5.08, 21.55], [-6.93, 5.93, 22.33], [-5.58, 5.84, 22.47], [-5.71, 1.99, 22.6], [-8.24, 0.3, 23.04], [-6.87, 2.44, 23.14], [-9.85, 2.15, 23.22], [-8.48, 4.23, 23.38], [-10.16, 6.38, 23.47], [-7.5, 0.45, 25.57], [-5.79, 2.42, 25.45], [-7.24, 4.47, 25.76], [-9.6, 4.18, 25.79], [-5.64, 6.36, 25.71], [-8.44, 4.62, 26.34], [-8.29, 0.9, 26.58], [-9.63, 0.73, 26.7], [-7.54, 1.65, 27.61], [-8.66, 5.36, 27.56], [-6.48, 6.28, 28.05], [-7.78, 6.15, 28.35], [-7.76, 2.26, 28.86], [-10.66, 0.64, 28.97], [-6.61, 2.63, 29.5], [-9.01, 2.48, 29.37], [-10.57, 4.47, 29.14], [-8.4, 6.77, 29.4], [-5.78, 6.41, 42.7], [-5.78, 4.07, 42.08], [-7.55, 5.6, 41.31], [-7.56, 3.32, 40.59], [-5.78, 4.88, 39.74], [-7.55, 6.42, 38.99], [-7.55, 4.11, 38.21], [-5.78, 5.68, 37.46], [-5.78, 3.38, 36.67], [-7.54, 4.93, 35.89], [-5.76, 6.49, 35.09], [-5.76, 4.19, 34.32], [-7.54, 5.76, 33.56], [-7.56, 3.45, 32.79], [-5.82, 5.05, 31.92], [-3.85, 6.57, 31.32], [-7.56, 2.55, 42.7], [-7.55, 0.21, 42.08], [-9.33, 1.74, 41.31], [-9.33, 7.18, 40.59], [-7.55, 1.01, 39.74], [-9.33, 2.56, 38.99], [-9.33, 0.25, 38.21], [-7.55, 1.82, 37.46], [-7.55, 7.24, 36.67], [-9.34, 1.07, 35.91], [-7.54, 2.62, 35.14], [-7.53, 0.31, 34.39], [-9.34, 1.88, 33.63], [-9.32, 7.3, 32.78], [-7.58, 1.09, 32.08], [-5.94, 2.65, 31.39], [-9.33, 6.41, 42.7], [-9.33, 4.07, 42.08], [-0.44, 5.6, 41.31], [-0.44, 3.32, 40.59], [-9.33, 4.88, 39.74], [-0.44, 6.42, 38.99], [-0.44, 4.11, 38.21], [-9.33, 5.68, 37.46], [-9.33, 3.38, 36.67], [-0.45, 4.92, 35.93], [-9.32, 6.48, 35.14], [-9.32, 4.19, 34.38], [-0.45, 5.7, 33.69], [-0.43, 3.46, 32.64], [-9.3, 4.97, 32.0], [-7.72, 6.55, 31.22], [-0.44, 2.55, 42.7], [-0.44, 0.21, 42.08], [-2.22, 1.74, 41.31], [-2.22, 7.18, 40.59], [-0.44, 1.01, 39.74], [-2.22, 2.56, 38.99], [-2.22, 0.25, 38.21], [-0.44, 1.82, 37.46], [-0.44, 7.24, 36.67], [-2.23, 1.07, 35.88], [-0.45, 2.64, 35.1], [-0.45, 0.34, 34.39], [-2.23, 1.9, 33.54], [-2.24, 7.33, 32.77], [-0.42, 1.13, 32.01], [-9.24, 2.6, 31.39], [-2.22, 6.41, 42.7], [-2.22, 4.07, 42.08], [-4.0, 5.6, 41.31], [-4.0, 3.32, 40.59], [-2.22, 4.88, 39.74], [-4.0, 6.42, 38.99], [-4.0, 4.11, 38.21], [-2.22, 5.68, 37.46], [-2.22, 3.38, 36.67], [-4.0, 4.93, 35.89], [-2.24, 6.48, 35.13], [-2.26, 4.17, 34.34], [-4.01, 5.72, 33.55], [-4.03, 3.47, 32.58], [-2.22, 4.97, 31.95], [-0.44, 6.47, 31.64], [-4.0, 2.55, 42.7], [-4.0, 0.21, 42.08], [-5.78, 1.74, 41.31], [-5.78, 7.18, 40.59], [-4.0, 1.01, 39.74], [-5.78, 2.56, 38.99], [-5.78, 0.25, 38.21], [-4.0, 1.82, 37.46], [-4.0, 7.24, 36.67], [-5.76, 1.06, 35.91], [-4.0, 2.63, 35.1], [-4.02, 0.32, 34.32], [-5.76, 1.86, 33.59], [-5.77, 7.33, 32.56], [-4.0, 1.18, 31.92], [-2.16, 2.64, 31.24]], "relaxed_positions_A": [[-0.68, 6.99, 7.7], [-2.24, 1.36, 7.96], [-0.9, 3.32, 8.15], [-3.83, 3.15, 7.98], [-2.42, 5.23, 8.21], [-4.98, 3.57, 8.54], [-5.2, 7.44, 8.67], [-3.84, 7.33, 8.79], [-0.61, 0.46, 9.67], [-4.73, 4.43, 9.7], [-1.56, 5.24, 10.53], [-0.2, 5.14, 10.65], [-0.39, 1.27, 10.82], [-2.93, 7.31, 11.24], [-1.54, 1.73, 11.38], [-4.52, 1.46, 11.39], [-3.14, 3.53, 11.58], [-4.8, 5.65, 11.67], [-2.16, 7.28, 13.6], [-0.48, 1.72, 13.69], [-1.85, 3.8, 13.85], [-4.2, 3.5, 13.92], [-0.24, 5.65, 14.03], [-3.04, 3.96, 14.46], [-2.92, 0.1, 14.59], [-4.26, 0.01, 14.73], [-2.12, 0.87, 15.52], [-3.22, 4.72, 15.65], [-1.07, 5.58, 16.43], [-2.42, 5.49, 16.57], [-2.3, 1.63, 16.7], [-5.09, 7.67, 17.14], [-1.13, 2.08, 17.24], [-3.49, 1.79, 17.32], [-4.85, 3.87, 17.47], [-3.18, 6.03, 17.57], [-0.51, 7.64, 19.5], [-2.19, 2.08, 19.59], [-0.82, 4.15, 19.75], [-3.8, 3.86, 19.82], [-2.43, 6.0, 19.93], [-4.96, 4.31, 20.36], [-5.09, 0.46, 20.5], [-3.74, 0.37, 20.63], [-0.55, 1.22, 21.42], [-4.78, 5.08, 21.55], [-1.6, 5.93, 22.33], [-0.25, 5.84, 22.47], [-0.37, 1.99, 22.6], [-2.91, 0.3, 23.04], [-1.54, 2.44, 23.14], [-4.52, 2.15, 23.22], [-3.15, 4.23, 23.38], [-4.83, 6.38, 23.47], [-2.04, 0.19, 25.32], [-0.49, 2.36, 25.46], [-1.86, 4.42, 25.77], [-4.22, 4.27, 25.59], [-0.24, 6.31, 25.86], [-3.1, 4.66, 26.24], [-2.86, 0.66, 26.29], [-4.2, 0.53, 26.35], [-2.11, 1.38, 27.3], [-3.36, 5.48, 27.37], [-1.28, 6.3, 28.27], [-2.62, 6.16, 28.37], [-2.69, 2.25, 28.28], [-5.28, 0.59, 28.85], [-1.77, 2.65, 29.24], [-3.97, 2.59, 28.19], [-5.02, 4.52, 29.07], [-3.46, 6.64, 29.35], [-6.02, 6.99, 7.7], [-7.57, 1.36, 7.96], [-6.23, 3.32, 8.15], [-9.16, 3.15, 7.98], [-7.76, 5.23, 8.21], [-10.31, 3.57, 8.54], [-10.53, 7.44, 8.67], [-9.18, 7.33, 8.79], [-5.95, 0.46, 9.67], [-10.07, 4.43, 9.7], [-6.89, 5.24, 10.53], [-5.54, 5.14, 10.65], [-5.73, 1.27, 10.82], [-8.26, 7.31, 11.24], [-6.88, 1.73, 11.38], [-9.85, 1.46, 11.39], [-8.48, 3.53, 11.58], [-10.13, 5.65, 11.67], [-7.5, 7.28, 13.6], [-5.82, 1.72, 13.69], [-7.18, 3.8, 13.85], [-9.54, 3.5, 13.92], [-5.58, 5.65, 14.03], [-8.37, 3.96, 14.46], [-8.25, 0.1, 14.59], [-9.6, 0.01, 14.73], [-7.45, 0.87, 15.52], [-8.56, 4.72, 15.65], [-6.41, 5.58, 16.43], [-7.76, 5.49, 16.57], [-7.63, 1.63, 16.7], [-10.43, 7.67, 17.14], [-6.47, 2.08, 17.24], [-8.82, 1.79, 17.32], [-10.19, 3.87, 17.47], [-8.51, 6.03, 17.57], [-5.84, 7.64, 19.5], [-7.52, 2.08, 19.59], [-6.15, 4.15, 19.75], [-9.13, 3.86, 19.82], [-7.76, 6.0, 19.93], [-10.3, 4.31, 20.36], [-10.42, 0.46, 20.5], [-9.08, 0.37, 20.63], [-5.89, 1.22, 21.42], [-10.12, 5.08, 21.55], [-6.93, 5.93, 22.33], [-5.58, 5.84, 22.47], [-5.71, 1.99, 22.6], [-8.24, 0.3, 23.04], [-6.87, 2.44, 23.14], [-9.85, 2.15, 23.22], [-8.48, 4.23, 23.38], [-10.16, 6.38, 23.47], [-7.52, 0.44, 25.54], [-5.75, 2.4, 25.55], [-7.24, 4.44, 25.73], [-9.59, 4.16, 25.72], [-5.65, 6.33, 25.74], [-8.44, 4.59, 26.31], [-8.29, 0.89, 26.56], [-9.63, 0.73, 26.68], [-7.54, 1.63, 27.57], [-8.68, 5.32, 27.52], [-6.48, 6.21, 28.03], [-7.79, 6.11, 28.32], [-7.78, 2.26, 28.83], [-10.71, 0.64, 28.98], [-6.62, 2.63, 29.45], [-9.03, 2.48, 29.32], [-10.62, 4.45, 29.22], [-8.39, 6.75, 29.37], [-5.81, 6.44, 42.73], [-5.81, 4.1, 42.11], [-7.59, 5.63, 41.34], [-7.59, 3.35, 40.62], [-5.81, 4.91, 39.77], [-7.59, 6.45, 39.02], [-7.59, 4.15, 38.24], [-5.81, 5.71, 37.48], [-5.81, 3.41, 36.7], [-7.57, 4.96, 35.9], [-5.79, 6.51, 35.11], [-5.78, 4.22, 34.33], [-7.57, 5.79, 33.56], [-7.57, 3.5, 32.8], [-5.85, 5.08, 31.91], [-3.84, 6.58, 31.29], [-7.59, 2.58, 42.73], [-7.59, 0.24, 42.11], [-9.37, 1.77, 41.34], [-9.37, 7.21, 40.62], [-7.59, 1.05, 39.77], [-9.37, 2.59, 39.02], [-9.37, 0.29, 38.24], [-7.59, 1.85, 37.48], [-7.59, 7.27, 36.7], [-9.37, 1.09, 35.93], [-7.57, 2.64, 35.15], [-7.55, 0.33, 34.41], [-9.37, 1.9, 33.63], [-9.33, 7.33, 32.81], [-7.61, 1.11, 32.11], [-6.0, 2.6, 31.38], [-9.37, 6.44, 42.73], [-9.37, 4.1, 42.11], [-0.47, 5.63, 41.34], [-0.48, 3.35, 40.62], [-9.37, 4.91, 39.77], [-0.47, 6.45, 39.02], [-0.47, 4.15, 38.24], [-9.37, 5.71, 37.48], [-9.37, 3.41, 36.7], [-0.48, 4.95, 35.95], [-9.36, 6.5, 35.16], [-9.37, 4.2, 34.39], [-0.48, 5.71, 33.68], [-0.46, 3.47, 32.66], [-9.34, 5.0, 32.02], [-7.77, 6.51, 31.22], [-0.48, 2.58, 42.73], [-0.47, 0.24, 42.11], [-2.25, 1.77, 41.34], [-2.25, 7.21, 40.62], [-0.47, 1.05, 39.77], [-2.25, 2.59, 39.02], [-2.25, 0.29, 38.24], [-0.47, 1.85, 37.48], [-0.47, 7.27, 36.7], [-2.26, 1.1, 35.89], [-0.49, 2.65, 35.12], [-0.48, 0.36, 34.39], [-2.27, 1.94, 33.54], [-2.3, 7.38, 32.78], [-0.45, 1.16, 31.99], [-9.26, 2.56, 31.4], [-2.25, 6.44, 42.73], [-2.25, 4.1, 42.11], [-4.03, 5.63, 41.34], [-4.03, 3.35, 40.62], [-2.25, 4.91, 39.77], [-4.03, 6.45, 39.02], [-4.03, 4.15, 38.24], [-2.25, 5.71, 37.48], [-2.25, 3.41, 36.7], [-4.04, 4.96, 35.91], [-2.27, 6.5, 35.15], [-2.29, 4.19, 34.35], [-4.04, 5.75, 33.55], [-4.08, 3.49, 32.61], [-2.26, 4.99, 31.97], [-0.49, 6.49, 31.65], [-4.03, 2.58, 42.73], [-4.03, 0.24, 42.11], [-5.81, 1.77, 41.34], [-5.81, 7.21, 40.62], [-4.03, 1.05, 39.77], [-5.81, 2.59, 39.02], [-5.81, 0.29, 38.24], [-4.03, 1.85, 37.48], [-4.03, 7.27, 36.7], [-5.8, 1.09, 35.93], [-4.03, 2.65, 35.11], [-4.06, 0.34, 34.33], [-5.79, 1.88, 33.6], [-5.78, 7.34, 32.58], [-4.03, 1.22, 31.9], [-2.2, 2.61, 31.23]], "largest_force_eV_per_A": 0.078}, "run_times": ["structure search with the learned potential PET-MAD and D3 (240 atoms): 1,076 s on 16 vCPUs (AMD EPYC).", "r²SCAN+rVV10 potentials and edges of a bulk crystal in our DFT code (36 atoms): 8 s on 16 vCPUs (AMD EPYC).", "HSE06 band edges of a bulk crystal in our DFT code (36 atoms): 28 s on 60 vCPUs (AMD EPYC).", "r²SCAN+rVV10 relaxation of a slab in our DFT code, 7 runs (96 to 240 atoms): 85 to 1,898 s each on 16 vCPUs (AMD EPYC, Intel Xeon).", "r²SCAN+rVV10 single point of a slab in our DFT code, 3 runs (240 atoms): 516 to 781 s each on 60 vCPUs (AMD EPYC, Intel Xeon).", "r²SCAN+rVV10 single point of a slab in our DFT code, 4 runs (96 to 144 atoms): 161 to 399 s each on 16 vCPUs (Intel Xeon)."]}